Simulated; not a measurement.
{"reaction": "Mo(NH2)Cl3 + NH3 → Mo(NH2)2Cl2 + HCl", "what": "Protolysis in the gas: the NH2 of NH3 takes the place of Cl on Mo, and that leaves with its H.", "about": "One reaction of two uncharged molecules in the gas. The first is a precursor for atomic layer or chemical vapour deposition, a fragment of one or the product of its earlier exchanges, and the other a co-reactant, etchant, by-product or radical that it may meet. Such reactions run where doses overlap, and are only analogues of those on a surface. The reaction was listed by rule, so the same pair may react faster in another way, and its molecules may never have been made. Each is taken as a monomer, though some, such as BH3 and many of Al's, dimerise. Formulas show which atoms are joined, and no multiple bonds.", "method": {"program": "PySCF 2.15.1, in Gaussian basis sets with density fitting. Elements beyond Kr have scalar-relativistic core potentials, and lighter ones no relativity.", "search": "The learned potential OrbMol-v2 searched each molecule's shapes, conformers and spins. It sought the path from random guesses with the bonds half made, and by drawing the free molecules together, and followed each saddle down on both sides. Isomers of one complex are taken to interconvert freely.", "structures": "The lowest few forms of each molecule and the lowest path's saddles were relaxed in ωB97X-D3(BJ), in def2-TZVP with def2-SVP on C and H. So were that path's intermediates, and the reactants' complex and the deepest one where the potential binds them by over 34 kJ/mol, in one whole spin. That functional also gave the harmonic vibrations (by finite differences), the dipoles, the Mayer bond orders and the Hirshfeld charges, whose free atoms are spherical, spin-restricted Hartree–Fock ones.", "energies": "Single points on those structures in def2-TZVPD, with no counterpoise correction. ωB97M-V is the main method, and each molecule has the spin that is lowest in it. Open shells are unrestricted, and so is a singlet saddle, pair's complex or molecule with a partly filled d shell, where ωB97X-D3(BJ) finds that lower. Those states were tested for stability only in that functional, from which the others start. The d⁰ molecules of Cr, Ru and Os were tested too, unless a doubt says otherwise, but are taken as open shells only where all four functionals prefer that by 8 kJ/mol or more, since exact exchange favours it. Other singlet molecules are restricted and untested. r²SCAN has no exact exchange, and usually puts barriers too low. Spin–orbit coupling is left out, but for the levels of free O, OH and halogen atoms, which are from separate first-order PBE0 runs in our DFT code.", "CCSD(T)": "On restricted Hartree–Fock orbitals with a frozen core, in def2-TZVPP, plus MP2's change on going to def2-QZVPP. It isn't extrapolated to a complete basis. Transition metals' outer s and p shells, and the d shells of Ga to Br and In to I, are correlated in these valence bases with no counterpoise correction, which overbinds their saddles and complexes (by up to 26 kJ/mol, or 39%, in a few tests in MP2).", "thermal_terms": "Ideal gases at 1 bar, of rigid rotors with unscaled harmonic vibrations, each in one conformer. The entropy of modes under about 100 cm⁻¹ is damped by Grimme's formula. All the methods share these terms.", "rates": "Transition-state theory from the free reactants over each saddle, with Eckart's tunnelling. That is in series with their meeting, as hard spheres 5 Å across, and with the products' parting, by detailed balance with such a meeting (or for a single product, with its falling apart at kT/h). They're forward rates, in the limit of high pressure, with any complex in a steady state. An error of 10 kJ/mol changes one eightfold at 300 °C. The shared entropies' error can be tenfold too, and isn't in the spread."}, "known_errors": ["Against measurements on small molecules, ωB97M-V missed three of our five marks. Its reaction enthalpies are off by 7 kJ/mol on average (8%) in 27 cases with no transition metal, which passed, and by 20 (24%) in 14 with one, which missed. Its 16 rates of abstraction are off threefold on average, which passed. Its 12 other rates are off twentyfold, and their changes between like cases by 106%, which missed. The worst are its only two of transition metals: Ti(NMe2)4 with NH3 is ten million times too slow, for no known reason, and Fe(CO)4 with H2, which changes spin, 20,000 times too fast. Its 20 activation energies are off by 7 kJ/mol (42%), which missed. In that order CCSD(T), which lacks that Ti case, is off by 6%, 16%, elevenfold, eightfold and 21%. Four more cases have no calculated rate. Nearly all the rates are of silanes and germanes, and none is of Mo, W, Ru, Rh or Ir, nor of an exchange between centres, a silylation, an addition to an oxo or a transfer of O.", "In 47 random cases with a rate, most of them small, a separate search from other random starts gave one over ten times higher in 1 (2%), by 300,000 times, and over ten times lower in 2.", "DFT refines only the potential's lowest saddle for a stage, unless that fails. "], "molecules": {"Mo(NH2)Cl3": {"spin": "triplet", "other_spins_over_it_kJ_mol": {"singlet, as one determinant that mixes spins (⟨S²⟩ is 0.90 in ωB97M-V), so the pure spin's gap can be twice this": {"ωB97M-V": 28.5, "PW6B95-D3(BJ)": 25.9, "PBE0-D3(BJ)": 29.1, "r²SCAN-D4": 35.4}}, "reacting_bonds": ["Mo–Cl 2.25 Å, order 1.11"], "charges_e": ["Mo +0.65"], "dipole_D": 3.62, "symmetry_number": 1}, "NH3": {"spin": "singlet", "reacting_bonds": ["H–N 1.01 Å, order 1.00"], "dipole_D": 1.7, "symmetry_number": 3}, "Mo(NH2)2Cl2": {"spin": "triplet", "other_spins_over_it_kJ_mol": {"singlet": {"ωB97M-V": 17.9, "PW6B95-D3(BJ)": 14.5, "PBE0-D3(BJ)": 22.6, "r²SCAN-D4": 29.0}}, "reacting_bonds": ["Mo–N 1.91 Å, order 1.16"], "charges_e": ["Mo +0.69"], "dipole_D": 4.3, "symmetry_number": 1}, "HCl": {"spin": "singlet", "reacting_bonds": ["H–Cl 1.28 Å, order 0.99"], "dipole_D": 1.26, "symmetry_number": 1}}, "reaction_enthalpy_at_298_K_kJ_mol": {"ωB97M-V": 52.6, "PW6B95-D3(BJ)": 59.9, "PBE0-D3(BJ)": 57.2, "r²SCAN-D4": 58.6, "CCSD(T)": 52.1, "range": "7.8 kJ/mol, 14% of their mean size", "signs": "agree"}, "of_which_zero_point_kJ_mol": -8.5, "reaction_entropy_at_298_K_J_mol_K": -7.6, "ωB97M-V_reaction_free_energy_at_1_bar_kJ_mol": {"100 °C": 55.2, "200 °C": 55.3, "300 °C": 55.1, "400 °C": 54.8}, "paths": [{"whole_spin": "triplet", "tries": 72, "path": "The lowest found. A lower one may exist.", "stages": [{"no_barrier": "On the potential the free products can fall together into the reactants' complex with no barrier. ωB97X-D3(BJ) single points at 17 places on that approach, from +0 to -188 kJ/mol over those molecules in their lowest spins, show none over 4 kJ/mol, though one between two of them wouldn't show, and that functional and basis tend to bind more than ωB97M-V does."}], "lowest_complexes_found": [{"what": "the reactants' complex", "enthalpy_over_the_free_reactants_at_298_K_kJ_mol": {"ωB97M-V": -121.4, "PW6B95-D3(BJ)": -112.3, "PBE0-D3(BJ)": -117.9, "r²SCAN-D4": -115.3, "range": "9.1 kJ/mol, 8% of their mean size", "signs": "agree"}, "entropy_at_298_K_J_mol_K": -153.7, "parting": ["Mo–Cl 2.29 Å, order 0.97", "H–N 1.02 Å, order 0.96"], "forming": ["Mo–N 2.27 Å, order 0.41", "H–Cl 3.06 Å, order 0.00"], "charge_on_the_first_reactants_atoms_e": -0.25, "spin_on_them": 1.96}]}], "rates": {"no_saddle": "The methods enter only by the reaction's free energy, so their agreement says nothing of the rate's error.", "°C": [100, 200, 300, 400], "log10_rate_constant_cm3_per_molecule_and_s": {"ωB97M-V": [-17.1, -15.5, -14.3, -13.5], "PW6B95-D3(BJ)": [-18.1, -16.3, -15.0, -14.1], "PBE0-D3(BJ)": [-17.8, -16.0, -14.8, -13.9], "r²SCAN-D4": [-18.0, -16.1, -14.9, -14.0], "CCSD(T)": [-17.0, -15.4, -14.3, -13.5], "range": [1.1, 0.9, 0.7, 0.6]}, "ωB97M-V_log10_chance_per_collision": [-7.9, -6.2, -5.2, -4.4], "ωB97M-V_limited_at_300_°C_by": "the products' parting, so this is only a ceiling, and the need to line up can make the real rate far lower"}, "doubts": ["Some of these results are doubtful; see the notes after them."], "notes_on_the_results": {"doubts": ["At 100 °C and 1 bar a complex's free energy in ωB97M-V is 64 kJ/mol under both the free reactants' and the products'. So once collisions have cooled it the pair can be held there, and the products may come far more slowly than this rate, which counts only free reactants."]}, "run_times": ["search over shapes, conformers and spins, with the learned potential OrbMol-v2, 4 runs (2 to 9 atoms): 10 to 45 s each on 4 vCPUs (AMD EPYC).", "ωB97X-D3(BJ) relaxations and vibrations, and single points in four functionals, in PySCF (7 atoms): 2,128 s on 16 vCPUs (AMD EPYC).", "ωB97X-D3(BJ) relaxations and vibrations, and single points in four functionals, in PySCF, 2 runs (2 to 4 atoms): 8 to 16 s each on 4 vCPUs (AMD EPYC).", "ωB97X-D3(BJ) relaxations and vibrations, and single points in four functionals, in PySCF (9 atoms): 2,617 s on 8 vCPUs (AMD EPYC).", "search for a reaction's path, with the learned potential OrbMol-v2 (11 atoms): 262 s on 16 vCPUs (AMD EPYC).", "ωB97X-D3(BJ) single points along a path, in PySCF (11 atoms): 1,088 s on 8 vCPUs (AMD EPYC).", "ωB97X-D3(BJ) relaxation of a complex, its vibrations, and single points in four functionals, in PySCF (11 atoms): 1,527 s on 8 vCPUs (AMD EPYC).", "CCSD(T) in a triple-zeta basis, and MP2 in that and a quadruple-zeta one, in PySCF, 2 runs (7 to 9 atoms): 1,862 to 2,830 s each on 16 vCPUs (AMD EPYC).", "CCSD(T) in a triple-zeta basis, and MP2 in that and a quadruple-zeta one, in PySCF, 2 runs (2 to 4 atoms): 4 to 8 s each on 4 vCPUs (AMD EPYC)."]}